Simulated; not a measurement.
{"material": "P-3m1 Ge₂As₂Te₅(0001) on P4₂/nmc ZrO₂(101)", "family": "junctions of semiconductors and insulators", "design": {"substrate": "ZrO2 P4_2/nmc", "film": "Ge2As2Te5", "fit": 1}, "method": "One abrupt interface between two stoichiometric slabs in vacuum, at 0 K, with the film strained to the substrate. Each crystal was relaxed beforehand in r²SCAN+rVV10 in VASP. The learned potential PET-MAD ranked its faces and endings, and with D3 chose the arrangement, and but for a ferromagnet set the film's thinning and inner displacements and each slab's far face, which DFT holds as they are. r²SCAN+rVV10 in our DFT code (PAW, 480 eV, dipole correction) relaxed up to 6 Å on each side of the interface, and the same atoms of each slab alone, for up to three pairs of endings. The values are those of the pair with the highest work of separation less what its two cuts cost in the potential. Band edges are those of the unstrained bulk crystals in HSE06, plus any spin–orbit shift from r²SCAN in VASP, lined up by the atoms' potentials in each slab's middle, and followed to the interface along any field there.", "check_against_measurements": {"summary": "The valence offsets were compared with published measurements on 103 pairs, whatever face was measured, and the conduction offsets on 40, many of them derived from measured gaps. They were 0.91 and 0.93 eV off (root mean square). Half of the valence offsets were within 0.38 eV, but 19 missed by over 1 eV, and the worst by 3.9 eV. Sorted afterwards, those with a face that is said to be made neutral by a partly filled plane, or with a warning of a field, did no better than predicting no change, and those with a gap of over 6 eV were about 1.2 eV off. The work and the dipole are unchecked. About a fifth of the library was added after this comparison: most of its magnets, ordered alloys and semimetals, every crystal of over 24 atoms, and those with Pr, Nd or a noble gas.", "properties": {"valence offset": {"bar": "missed, with a mean error in a change of 0.92 eV, against a bar of 0.35 and 1.76 for predicting no change", "least_change_taken_as_resolved": "0.95 eV"}, "conduction offset": {"bar": "missed, with a mean error in a change of 0.70 eV, against a bar of 0.35 and 1.42 for predicting no change", "least_change_taken_as_resolved": "0.95 eV"}}}, "warnings": ["Spin–orbit coupling may close or invert Ge₂As₂Te₅'s gap, which these edges don't allow for, so they may be out by a few tenths of an eV.", "Nothing tests whether the two crystals would react, or whether this interface could be grown. Other faces, endings or oxygen contents can give very different values."], "substrate": {"formula": "ZrO2", "space_group": "P4_2/nmc", "lattice_lengths_A": [3.596, 3.596, 5.201], "face": "(101)", "cells_in_the_ending": 1, "outer_planes_before_relaxing": "O₂, Zr₂ at 0.9 Å, O₂ at 1.6 Å, O₂ at 3.1 Å", "hse06_gap_eV": 5.69, "spin_orbit_coupling_included": true, "bare_ionisation_energy_eV": 8.26, "bare_electron_affinity_eV": 2.57}, "film": {"formula": "Ge2As2Te5", "space_group": "P-3m1", "lattice_lengths_A": [4.111, 4.111, 16.885], "face": "(0001)", "cells_in_the_ending": 1, "outer_planes_before_relaxing": "Te, As at 1.5 Å", "hse06_gap_eV": 0.45, "spin_orbit_coupling_included": true, "bare_ionisation_energy_eV": 4.85, "bare_electron_affinity_eV": 4.4}, "fit": "3 cells of Ge₂As₂Te₅(0001) on 2 of ZrO₂(101), with [01-10] along [010], in 45.5 Å² and 138 atoms; the film is strained by +2.5% and +1.0% in the plane and −1.3% along its normal", "values": {"valence_offset_eV": 3.18, "conduction_offset_eV": -2.06, "work_of_separation_J_per_m2": 0.35, "shortest_distance_across_A": 3.03, "interface_dipole_eV": -0.23, "alignment": "straddling (type I), with the lower conduction edge in Ge₂As₂Te₅ and the higher valence edge in Ge₂As₂Te₅"}, "standard_errors": {}, "definitions": {"valence_offset_eV": "The film's valence edge less the substrate's.", "conduction_offset_eV": "The film's conduction edge less the substrate's.", "work_of_separation_J_per_m2": "The energy to part the interface into two relaxed slabs, with the film still strained.", "shortest_distance_across_A": "The shortest distance between an atom of the substrate and one of the film.", "interface_dipole_eV": "How far joining raises the film's levels against the substrate's, from where a common vacuum level puts them."}, "search": ["the learned potential PET-MAD, with D3's dispersion, relaxed 32 placings, and has a work of separation of 0.36 J/m² for this one", "ZrO₂ ends, before relaxing and in one cell of its face, in O₂, Zr₂ at 0.9 Å, O₂ at 1.6 Å, O₂ at 3.1 Å", "Ge₂As₂Te₅ ends, before relaxing and in one cell of its face, in Te, As at 1.5 Å"], "other_endings": [], "bonding": "shortest distance across 3.03 Å (Te–O, the film's atom first); contacts within 1.17 times their covalent radii and 0.7 Å of both atoms' shortest: Te–Zr 2.2 per nm² at 3.66 Å", "structure": {"cell_A": [[-7.192, 0.0, 0.0], [-3.596, -6.323, 0.0], [0.0, 0.0, 67.2]], "symbols": "O O Zr Zr O O O O Zr Zr O O O O Zr Zr O O O O Zr Zr O O O O Zr Zr O O O O Zr Zr O O O O Zr Zr O O O O Zr Zr O O O O Zr Zr O O O O Zr Zr O O O O Zr Zr O O O O Zr Zr O O O O Zr Zr O O O O Zr Zr O O Te As Te Ge Te Ge Te As Te Te As Te Ge Te Ge Te As Te Te As Te Ge Te Ge Te As Te Te As Te Ge Te Ge Te As Te Te As Te Ge Te Ge Te As Te Te As Te Ge Te Ge Te As Te", "substrate_atoms": 84, "positions_from_the_learned_potential_A": [[-5.41, -0.57, 7.44], [-7.19, -4.06, 7.66], [-7.17, -1.75, 8.39], [-5.4, -5.01, 8.27], [-5.39, -2.62, 8.96], [-7.2, -6.21, 9.22], [-5.4, -4.79, 10.35], [-7.19, -2.03, 10.62], [-7.19, -6.03, 11.27], [-5.39, -2.91, 11.21], [-5.39, -0.58, 11.84], [-7.19, -4.15, 12.12], [-5.39, -2.71, 13.3], [-7.19, -6.3, 13.6], [-7.19, -4.0, 14.19], [-5.39, -0.83, 14.19], [-5.39, -4.85, 14.78], [-7.19, -2.12, 15.08], [-5.39, -0.67, 16.26], [-7.19, -4.26, 16.56], [-7.19, -1.95, 17.15], [-5.39, -5.11, 17.15], [-5.39, -2.81, 17.74], [-7.19, -0.07, 18.04], [-5.39, -4.95, 19.22], [-7.19, -2.21, 19.51], [-7.19, -6.23, 20.11], [-5.39, -3.07, 20.11], [-5.39, -0.76, 20.7], [-7.19, -4.35, 20.99], [-5.4, -2.92, 22.18], [-7.15, -0.12, 22.47], [-7.11, -4.16, 23.06], [-5.38, -1.05, 23.06], [-5.37, -5.08, 23.65], [-7.22, -2.28, 23.89], [-5.59, -0.78, 25.12], [-7.06, -4.33, 25.39], [-7.17, -2.08, 25.99], [-5.33, -5.48, 25.99], [-5.36, -2.84, 26.74], [-0.42, -0.38, 27.05], [-1.82, -0.57, 7.44], [-3.59, -4.06, 7.66], [-3.58, -1.75, 8.39], [-8.99, -5.01, 8.27], [-1.79, -2.62, 8.96], [-3.6, -6.21, 9.22], [-8.99, -4.79, 10.35], [-3.59, -2.03, 10.62], [-3.59, -6.03, 11.27], [-1.8, -2.91, 11.21], [-1.8, -0.58, 11.84], [-3.6, -4.15, 12.12], [-1.8, -2.71, 13.3], [-3.6, -6.3, 13.6], [-3.6, -4.0, 14.19], [-1.8, -0.83, 14.19], [-8.99, -4.85, 14.78], [-3.6, -2.12, 15.08], [-1.8, -0.67, 16.26], [-3.6, -4.26, 16.56], [-3.6, -1.95, 17.15], [-8.99, -5.11, 17.15], [-1.8, -2.81, 17.74], [-3.6, -0.07, 18.04], [-8.99, -4.95, 19.22], [-3.6, -2.21, 19.51], [-3.6, -6.23, 20.11], [-1.8, -3.07, 20.11], [-1.8, -0.76, 20.7], [-3.6, -4.35, 20.99], [-1.88, -2.9, 22.18], [-3.6, -0.18, 22.49], [-3.57, -4.18, 23.08], [-1.75, -1.01, 22.99], [-8.92, -4.97, 23.73], [-3.76, -2.34, 24.01], [-1.86, -0.92, 25.03], [-3.59, -4.54, 25.43], [-3.61, -2.11, 26.04], [-8.82, -5.19, 25.89], [-1.81, -3.09, 26.58], [-3.66, -0.15, 26.78], [-4.67, -1.99, 59.76], [-7.17, -1.85, 58.23], [-5.89, -4.1, 56.42], [-4.79, -1.84, 54.74], [-7.09, -2.01, 52.99], [-5.99, -3.95, 51.23], [-4.72, -1.98, 49.56], [-7.23, -1.78, 47.69], [-5.94, -4.06, 46.19], [-4.7, -1.97, 43.11], [-7.2, -1.85, 41.61], [-5.9, -4.1, 39.76], [-4.79, -1.84, 38.08], [-7.09, -2.01, 36.33], [-5.99, -3.95, 34.57], [-4.74, -2.01, 32.91], [-7.25, -1.73, 31.07], [-5.96, -4.18, 29.5], [-8.27, -4.1, 59.76], [-3.57, -3.96, 58.23], [-9.48, -6.21, 56.42], [-8.39, -3.95, 54.74], [-3.5, -4.12, 52.99], [-9.58, -6.05, 51.23], [-8.31, -4.09, 49.56], [-3.63, -3.89, 47.69], [-9.53, -6.17, 46.19], [-8.3, -4.08, 43.11], [-3.6, -3.95, 41.61], [-9.5, -6.2, 39.76], [-8.39, -3.95, 38.08], [-3.5, -4.12, 36.33], [-9.58, -6.05, 34.57], [-8.33, -4.06, 32.9], [-3.62, -3.89, 31.05], [-9.48, -6.15, 29.54], [-4.67, -6.21, 59.76], [-7.17, -6.07, 58.23], [-2.29, -2.0, 56.42], [-4.79, -6.06, 54.74], [-7.09, -6.23, 52.99], [-2.39, -1.84, 51.23], [-4.72, -6.2, 49.56], [-7.23, -6.0, 47.69], [-2.34, -1.95, 46.19], [-4.7, -6.18, 43.11], [-7.2, -6.06, 41.61], [-2.3, -1.99, 39.76], [-4.79, -6.06, 38.08], [-7.09, -6.23, 36.33], [-2.39, -1.84, 34.57], [-4.7, -6.22, 32.92], [-7.22, -6.02, 31.05], [-2.41, -1.92, 29.6]], "relaxed_positions_A": [[-5.41, -0.57, 7.44], [-7.19, -4.06, 7.66], [-7.17, -1.75, 8.39], [-5.4, -5.01, 8.27], [-5.39, -2.62, 8.96], [-7.2, -6.21, 9.22], [-5.4, -4.79, 10.35], [-7.19, -2.03, 10.62], [-7.19, -6.03, 11.27], [-5.39, -2.91, 11.21], [-5.39, -0.58, 11.84], [-7.19, -4.15, 12.12], [-5.39, -2.71, 13.3], [-7.19, -6.3, 13.6], [-7.19, -4.0, 14.19], [-5.39, -0.83, 14.19], [-5.39, -4.85, 14.78], [-7.19, -2.12, 15.08], [-5.39, -0.67, 16.26], [-7.19, -4.26, 16.56], [-7.19, -1.95, 17.15], [-5.39, -5.11, 17.15], [-5.39, -2.81, 17.74], [-7.19, -0.07, 18.04], [-5.39, -4.95, 19.22], [-7.19, -2.21, 19.51], [-7.19, -6.23, 20.11], [-5.39, -3.07, 20.11], [-5.39, -0.76, 20.7], [-7.19, -4.35, 20.99], [-5.39, -2.91, 22.18], [-7.16, -0.13, 22.46], [-7.12, -4.16, 23.07], [-5.39, -1.04, 23.07], [-5.37, -5.08, 23.63], [-7.2, -2.28, 23.89], [-5.56, -0.79, 25.13], [-7.08, -4.36, 25.37], [-7.18, -2.08, 25.99], [-5.32, -5.45, 26.04], [-5.36, -2.9, 26.69], [-0.39, -0.37, 27.04], [-1.82, -0.57, 7.44], [-3.59, -4.06, 7.66], [-3.58, -1.75, 8.39], [-8.99, -5.01, 8.27], [-1.79, -2.62, 8.96], [-3.6, -6.21, 9.22], [-8.99, -4.79, 10.35], [-3.59, -2.03, 10.62], [-3.59, -6.03, 11.27], [-1.8, -2.91, 11.21], [-1.8, -0.58, 11.84], [-3.6, -4.15, 12.12], [-1.8, -2.71, 13.3], [-3.6, -6.3, 13.6], [-3.6, -4.0, 14.19], [-1.8, -0.83, 14.19], [-8.99, -4.85, 14.78], [-3.6, -2.12, 15.08], [-1.8, -0.67, 16.26], [-3.6, -4.26, 16.56], [-3.6, -1.95, 17.15], [-8.99, -5.11, 17.15], [-1.8, -2.81, 17.74], [-3.6, -0.07, 18.04], [-8.99, -4.95, 19.22], [-3.6, -2.21, 19.51], [-3.6, -6.23, 20.11], [-1.8, -3.07, 20.11], [-1.8, -0.76, 20.7], [-3.6, -4.35, 20.99], [-1.85, -2.9, 22.18], [-3.6, -0.18, 22.47], [-3.58, -4.19, 23.09], [-1.77, -1.01, 23.01], [-8.93, -5.0, 23.71], [-3.71, -2.32, 24.0], [-1.83, -0.9, 25.05], [-3.59, -4.56, 25.41], [-3.61, -2.09, 26.04], [-8.82, -5.2, 25.9], [-1.8, -3.09, 26.57], [-3.64, -0.16, 26.79], [-4.69, -1.98, 59.76], [-7.18, -1.84, 58.22], [-5.91, -4.09, 56.42], [-4.81, -1.83, 54.74], [-7.11, -2.0, 52.99], [-6.01, -3.93, 51.22], [-4.73, -1.97, 49.56], [-7.24, -1.77, 47.69], [-5.95, -4.05, 46.18], [-4.72, -1.96, 43.11], [-7.22, -1.83, 41.6], [-5.92, -4.08, 39.76], [-4.81, -1.83, 38.07], [-7.11, -2.0, 36.32], [-6.01, -3.93, 34.56], [-4.77, -2.01, 32.89], [-7.29, -1.72, 31.1], [-5.95, -4.22, 29.43], [-8.29, -4.09, 59.76], [-3.59, -3.95, 58.22], [-9.5, -6.2, 56.42], [-8.41, -3.94, 54.74], [-3.51, -4.1, 52.99], [-9.6, -6.04, 51.22], [-8.33, -4.08, 49.56], [-3.65, -3.87, 47.69], [-9.55, -6.15, 46.18], [-8.32, -4.06, 43.11], [-3.62, -3.94, 41.6], [-9.51, -6.19, 39.76], [-8.41, -3.94, 38.07], [-3.51, -4.1, 36.32], [-9.6, -6.04, 34.56], [-8.34, -4.04, 32.87], [-3.64, -3.89, 31.0], [-9.49, -6.11, 29.49], [-4.69, -6.19, 59.76], [-7.18, -6.06, 58.22], [-2.31, -1.98, 56.42], [-4.81, -6.04, 54.74], [-7.11, -6.21, 52.99], [-2.41, -1.82, 51.22], [-4.73, -6.18, 49.56], [-7.24, -5.98, 47.69], [-2.36, -1.94, 46.18], [-4.72, -6.17, 43.11], [-7.22, -6.05, 41.6], [-2.32, -1.98, 39.76], [-4.81, -6.04, 38.07], [-7.11, -6.21, 36.32], [-2.41, -1.82, 34.56], [-4.71, -6.21, 32.88], [-7.25, -6.01, 30.98], [-2.44, -1.91, 29.57]], "largest_force_eV_per_A": 0.04}, "run_times": ["structure search with the learned potential PET-MAD and D3 (138 atoms): 358 s on 16 vCPUs (AMD EPYC).", "r²SCAN+rVV10 potentials and edges of a bulk crystal in our DFT code, 2 runs (6 to 9 atoms): 4 to 10 s each on 16 vCPUs (AMD EPYC, Intel Xeon).", "HSE06 band edges of a bulk crystal in our DFT code, 2 runs (6 to 9 atoms): 6 to 16 s each on 16 vCPUs (AMD EPYC, Intel Xeon).", "r²SCAN+rVV10 relaxation of a slab in our DFT code, 3 runs (54 to 138 atoms): 104 to 1,309 s each on 16 vCPUs (AMD EPYC, Intel Xeon).", "r²SCAN+rVV10 single point of a slab in our DFT code, 3 runs (54 to 138 atoms): 44 to 239 s each on 16 vCPUs (AMD EPYC)."]}